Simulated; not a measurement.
{"formula": "Pd3Pt3Ge2", "space_group": "Pmmm", "property": "plasma frequency and Fermi velocity", "method": {"name": "r²SCAN", "program": "The DFT code and BoltzTraP2 26.3.1", "known_error": "In our tests on 28 metals, its plasma frequencies missed the measured ones by 13% in the median and were mostly too high, most of all in the magnets Fe and FeSn, at 1.7 and 2.6 times the measured."}, "notes": ["BoltzTraP2 interpolated the bands from 729 irreducible k-points. The sums over the Fermi surface are at 300 K, without spin–orbit coupling. The plasma frequency is Drude's, unscreened. All electrons are taken to have one mean free path λ, which isn't calculated. Correlations that make electrons heavier are left out."], "values": {"plasma_frequency_eV": 2.32, "rms_fermi_velocity_1e5_m_per_s": 3.2, "resistivity_times_mean_free_path_1e-16_ohm_m2": 31.5, "lowest_plasma_frequency_eV": 2.2, "highest_plasma_frequency_eV": 2.5, "resistivity_times_mean_free_path_along_best_axis_1e-16_ohm_m2": 25.3, "resistivity_times_mean_free_path_along_worst_axis_1e-16_ohm_m2": 37.5}, "structure": {"cell": {"a": 3.91, "b": 3.945, "c": 7.762}, "sites": [["Pd", "1a", 0, 0, 0], ["Pd", "2s", 0.5, 0, 0.2494], ["Pt", "1c", 0, 0, 0.5], ["Pt", "1f", 0.5, 0.5, 0], ["Pt", "1h", 0.5, 0.5, 0.5], ["Ge", "2r", 0, 0.5, 0.2479]], "relaxed_in": "r²SCAN", "starting_structure": "a guess, made by putting other elements into another crystal's structure, and relaxing or resizing it with learned potentials"}, "ground_state": {"method": "r²SCAN", "program": "dft", "energy_above_hull_meV_per_atom": 88, "magnetic_order": "none"}, "notes_on_the_results": {"notes": ["The plasma frequency is 2.50 eV along b, 2.25 along a and 2.20 along c, with a root mean square of 2.32. On their own k-mesh, these sums have 0.30 states per eV and atom at the Fermi level.", "The resistivity times λ is 25.3 × 10⁻¹⁶ Ω m² along b, 34.5 along a and 37.5 along c, with a harmonic mean of 31.5."]}, "run_times": {"this_property": ["r²SCAN single point with band energies (8 atoms, 392 k-points, bands at 117 k-points): 36 s on 4 vCPUs (Intel Xeon).", "r²SCAN single point with band energies, 4 runs (8 atoms, 392 k-points): from 10 s (bands at 320 k-points) to 17 s (bands at 729 k-points) on 16 vCPUs (AMD EPYC), summing to 51 s.", "BoltzTraP2, band interpolation and Boltzmann transport, 3 runs (8 atoms, 6 bands): from 3 s (117 irreducible k-points) to 5 s (729 irreducible k-points) on 4 vCPUs (AMD EPYC), summing to 12 s.", "Together these used 17 vCPU-minutes."]}}